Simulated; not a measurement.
{"formula": "La2GeSi", "space_group": "Pmc2_1", "property": "Bader charges", "method": {"name": "r²SCAN, with Bader's analysis of the density", "program": "our DFT code", "known_error": "In our tests on over 100 crystals, our DFT code's and VASP's mean charges of an element differed by 0.01 e in the median, and by about 0.3 e at most, in perchlorates, where our DFT code's match a calculation with all the electrons."}, "notes": ["A Bader charge is not an oxidation state: in a salt it's usually smaller, and in an alloy it also counts how the atoms share the space.", "Our own script averages the atoms' charges, and gives any maximum of the density on a bond between two like atoms of a non-metal or metalloid to those atoms.", "Electrons between the atoms, as in an electride, count as an atom's unless the density has a maximum there."], "caution": "The crystal's structure or ground state is in some doubt; see the notes after the results.", "values": {"mean_charges_e": {"La": 1.23, "Ge": -1.27, "Si": -1.19}, "mean_basin_volumes_Å3": {"La": 25.6, "Ge": 27.6, "Si": 27.0}}, "structure": {"cell": {"a": 4.083, "b": 6.105, "c": 8.484}, "sites": [["La", "2a", 0, 0.1335, 0], ["La", "2b", 0.5, 0.3632, 0.3604], ["Ge", "2a", 0, 0.371, 0.6469], ["Si", "2b", 0.5, 0.1277, 0.7148]], "relaxed_in": "r²SCAN", "starting_structure": "a guess, made by putting other elements into another crystal's structure, and relaxing or resizing it with learned potentials"}, "ground_state": {"method": "r²SCAN", "program": "our DFT code", "energy_above_hull_meV_per_atom": 29, "magnetic_order": "antiferromagnetic"}, "notes_on_the_results": {"notes": ["The remaining notes are on the crystal's structure and ground state.", "Learned potentials relaxed some other structures of this formula and put them higher, and DFT didn't calculate them, so one may still be lower.", "Only some starts reach its moments, and DFT often gives such a metal moments that the real one lacks, so this one's may not be real."]}, "run_times": {"this_property": ["Our DFT code, r²SCAN single point with Bader charges, 2 runs (8 atoms, 420 k-points, spin-polarised): 3.3 to 5.1 min each on 16 vCPUs (Intel Xeon)."]}}